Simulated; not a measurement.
{"property": "energy of slip along a plane", "host": "InSb", "host_structure": "zinc-blende", "slip": "slip by 1/2[1 -1 0] on (1 1 1), in the shuffle set", "series": ["The slip by 1/2[1 -1 0] on (1 1 1), in the shuffle set in zinc-blende crystals", "Slip in zinc-blende InSb"], "definition": "It's the generalised stacking-fault energy: the excess over the perfect crystal, for each unit of area, as the crystal above a plane slips on that below. Its highest value is the unstable fault energy, and isn't a dislocation's Peierls barrier. On the straight path the atoms and the cell relax only along the normal. Its second half mirrors its first. On the free path they also relax sideways, at right angles to the vector. No atom relaxes along the vector, and the plane keeps its smallest cell, so a lower route may exist.", "method": "r²SCAN, with plane waves and PAW, in a leaning periodic cell of 12 atoms with no vacuum, and one slip plane in its 23 Å. The learned potential PET-MAD mapped 187 shifts, up to 1.6 Å to either side of the straight path. Its lowest route gave the free path's starts. The plane waves faded out smoothly about a cutoff of 360 eV, with Gaussian smearing of 0.05 eV, and energies are taken to zero width. It was relaxed on 6×6×1 (generalised) k-points, and its energy is on 10×10×1 (generalised). The DFT code's search for lower electronic states ran on each final structure, and included magnetic ones. HSE06, PBEsol and LDA repeated the highest points as single points on r²SCAN's structures, at 300, 300 and 300 eV. The structures were scaled by 0.995 for PBEsol and 0.984 for LDA, which brings the pure host to that functional's own volume. HSE06 took the coarser mesh, and its energies add r²SCAN's change from that to the finer one. There is no spin–orbit coupling, and no vibration or temperature. Neighbours are listed out to 3.46 Å, or to 1.22 times the nearest one's distance if that is more.", "known_errors": "The energy of slip hasn't been checked against measurements. Cells half as long again moved six curves' tops by 0.3% on average. A search on a wider grid, with about four times the points, found no lower unbroken path for any of 20 curves drawn at random.", "doubts": ["Some of these results are doubtful; see the notes after them."], "geometry_r2SCAN": {"vector_in_the_printed_cells_ang": [2.318, -4.014, 0.0], "its_length_ang": 4.635, "gap_between_the_atomic_planes_ang": 2.839}, "straight_path": {"highest_energy_mJ_per_m2": {"r2SCAN": 739, "HSE06": 778, "PBEsol": 617, "LDA": 647}, "agreement": "The methods agree on the sign. They span 161, or 23% of their mean size.", "its_share_of_the_vector": 0.5, "steepest_slope_r2SCAN_GPa": 5.44, "curve_r2SCAN": {"share_of_the_vector": [0.062, 0.125, 0.188, 0.25, 0.312, 0.375, 0.438, 0.5], "energy_mJ_per_m2": [15.4, 61.8, 140, 250, 389, 544, 683, 739], "restoring_stress_GPa": [1.06, 2.15, 3.25, 4.32, 5.19, 5.35, 3.78, 0.0], "expansion_along_the_normal_ang": [-0.01, -0.02, -0.04, -0.05, -0.06, -0.06, -0.05, -0.03], "gap_on_the_mesh_eV": [0.9, 0.88, 0.88, 0.84, 0.71, 0.49, 0.2, 0.01], "shortest_distance_across_the_plane_ang": ["In–Sb 2.84", "In–Sb 2.86", "In–Sb 2.88", "In–Sb 2.92", "In–Sb 2.98", "In–Sb 3.08", "In–Sb 3.22", "In–Sb 3.40"]}, "at_the_highest_point_r2SCAN": {"on_the_coarser_mesh_mJ_per_m2": 737, "nearest_inequivalent_atoms": [{"element": "In", "height_ang": -5.16, "neighbours_ang": "3 Sb at 2.840, 1 Sb at 2.858", "bader_charge_e": 0.5}, {"element": "Sb", "height_ang": -2.3, "neighbours_ang": "1 In at 2.858, 3 In at 2.876", "bader_charge_e": -0.46}, {"element": "In", "height_ang": -1.25, "neighbours_ang": "3 Sb at 2.876, 2 Sb at 3.402", "bader_charge_e": 0.57}, {"element": "Sb", "height_ang": 1.25, "neighbours_ang": "3 In at 2.895, 2 In at 3.402", "bader_charge_e": -0.61}, {"element": "In", "height_ang": 2.35, "neighbours_ang": "1 Sb at 2.849, 3 Sb at 2.895", "bader_charge_e": 0.51}, {"element": "Sb", "height_ang": 5.2, "neighbours_ang": "3 In at 2.837, 1 In at 2.849", "bader_charge_e": -0.52}], "cell_ang": [[4.635, 0.0, 0.0], [2.318, 4.014, 0.0], [-1.159, 2.007, 22.677]], "atoms_ang": ["Sb 2.318 4.014 1.440", "In 2.318 1.338 2.384", "Sb 2.318 1.338 5.228", "In 4.635 2.676 6.180", "Sb 4.635 2.676 9.038", "In 2.318 4.014 10.092", "Sb 3.476 2.007 12.583", "In 1.159 3.345 13.688", "Sb 1.159 3.345 16.537", "In 3.476 4.683 17.480", "Sb 3.476 4.683 20.327", "In 3.476 2.007 21.272"]}}, "free_path": {"highest_energy_mJ_per_m2": {"r2SCAN": 671, "HSE06": 721, "PBEsol": 545, "LDA": 568}, "agreement": "The methods agree on the sign. They span 176, or 28% of their mean size.", "its_share_of_the_vector": 0.5, "curve_r2SCAN": {"share_of_the_vector": [0.062, 0.125, 0.188, 0.25, 0.312, 0.375, 0.438, 0.5, 0.562, 0.625, 0.688, 0.75, 0.812, 0.875, 0.938], "energy_mJ_per_m2": [15.4, 61.5, 138, 244, 375, 514, 628, 671, 628, 514, 375, 244, 138, 61.5, 15.4], "restoring_stress_GPa": [1.06, 2.13, 3.17, 4.11, 4.79, 4.63, 2.97, 0.0, -2.97, -4.63, -4.79, -4.11, -3.17, -2.13, -1.06], "expansion_along_the_normal_ang": [-0.01, -0.02, -0.04, -0.06, -0.09, -0.12, -0.15, -0.15, -0.15, -0.12, -0.09, -0.06, -0.04, -0.02, -0.01], "move_to_the_side_ang": [-0.01, -0.05, -0.1, -0.2, -0.26, -0.42, -0.56, -0.67, -0.56, -0.42, -0.26, -0.2, -0.1, -0.05, -0.01], "gap_on_the_mesh_eV": [0.9, 0.88, 0.88, 0.84, 0.71, 0.42, 0.15, 0.0, 0.15, 0.42, 0.71, 0.84, 0.88, 0.88, 0.9], "shortest_distance_across_the_plane_ang": ["In–Sb 2.84", "In–Sb 2.86", "In–Sb 2.88", "In–Sb 2.92", "In–Sb 2.98", "In–Sb 3.06", "In–Sb 3.18", "In–Sb 3.34", "In–Sb 3.18", "In–Sb 3.06", "In–Sb 2.98", "In–Sb 2.92", "In–Sb 2.88", "In–Sb 2.86", "In–Sb 2.84"]}, "at_the_highest_point_r2SCAN": {"on_the_coarser_mesh_mJ_per_m2": 666, "nearest_inequivalent_atoms": [{"element": "In", "height_ang": -5.08, "neighbours_ang": "2 Sb at 2.839, 1 Sb at 2.849, 1 Sb at 2.855", "bader_charge_e": 0.51}, {"element": "Sb", "height_ang": -2.25, "neighbours_ang": "1 In at 2.826, 1 In at 2.855, 2 In at 2.904", "bader_charge_e": -0.46}, {"element": "In", "height_ang": -1.19, "neighbours_ang": "1 Sb at 2.826, 2 Sb at 2.904, 2 Sb at 3.345", "bader_charge_e": 0.57}, {"element": "Sb", "height_ang": 1.19, "neighbours_ang": "1 In at 2.852, 2 In at 2.927, 2 In at 3.345", "bader_charge_e": -0.62}, {"element": "In", "height_ang": 2.31, "neighbours_ang": "1 Sb at 2.844, 1 Sb at 2.852, 2 Sb at 2.927", "bader_charge_e": 0.52}, {"element": "Sb", "height_ang": 5.16, "neighbours_ang": "3 In at 2.838, 1 In at 2.844", "bader_charge_e": -0.52}], "cell_ang": [[4.635, 0.0, 0.0], [2.318, 4.014, 0.0], [-1.74, 1.671, 22.562]], "atoms_ang": ["Sb 2.511 4.126 1.496", "In 2.510 1.449 2.443", "Sb 2.554 1.475 5.283", "In 4.878 2.816 6.242", "Sb 4.578 2.643 9.075", "In 2.212 3.953 10.133", "Sb 3.051 1.762 12.516", "In 0.687 3.073 13.637", "Sb 0.782 3.127 16.479", "In 3.098 4.465 17.424", "Sb 3.099 4.465 20.269", "In 3.097 1.788 21.217"]}}, "perfect_crystal_r2SCAN": {"space_group": "F-43m (216)", "unstrained_cell_to_which_the_indices_refer": {"a_ang": 6.555, "b_ang": 6.555, "c_ang": 6.555, "alpha": 90.0, "beta": 90.0, "gamma": 90.0}, "bulk_modulus_at_fixed_shape_and_sites_GPa": 43, "unstrained_gap_eV": 0.03, "atoms": [{"element": "Sb", "neighbours_ang": "4 In at 2.839", "bader_charge_e": -0.54}, {"element": "In", "neighbours_ang": "4 Sb at 2.839", "bader_charge_e": 0.54}]}, "notes_on_the_results": {"doubts": ["In HSE06 the DFT code warned of gap_may_close. That is a numerical caution on a cell with little or no gap, and not a finding."]}, "run_times": ["r²SCAN relaxation of the perfect crystal, in the DFT code (2 atoms): 9 s on 8 vCPUs (AMD EPYC).", "a search of paths of slip on the learned potential PET-MAD (6 atoms): 28 s on 16 vCPUs (Intel Xeon).", "r²SCAN single points of the perfect crystal, in the DFT code (12 atoms): 75 s on 8 vCPUs (Intel Xeon).", "r²SCAN relaxations and single points along a slip, in the DFT code, 3 runs (12 atoms): 113 to 909 s each on 16 vCPUs (Intel Xeon, Intel Xeon 6975P-C).", "HSE06 single points on r²SCAN's structures, in the DFT code (12 atoms): 298 s on 16 vCPUs (AMD EPYC).", "PBEsol search for the perfect crystal's volume, in the DFT code (2 atoms): 16 s on 8 vCPUs (Intel Xeon).", "PBEsol single points on r²SCAN's structures, in the DFT code (12 atoms): 108 s on 16 vCPUs (Intel Xeon).", "LDA search for the perfect crystal's volume, in the DFT code (2 atoms): 14 s on 8 vCPUs (Intel Xeon).", "LDA single points on r²SCAN's structures, in the DFT code (12 atoms): 32 s on 16 vCPUs (AMD EPYC)."]}